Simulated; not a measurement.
{"formula": "Zr5Si3Sb", "space_group": "P6_3/mcm", "property": "Bader charges", "method": {"name": "r²SCAN, with Bader's analysis of the density", "program": "our DFT code", "known_error": "In our tests on over 100 crystals, our DFT code's and VASP's mean charges of an element differed by 0.01 e in the median, and by about 0.3 e at most, in perchlorates, where our DFT code's match a calculation with all the electrons."}, "notes": ["Sites are numbered by element in the order of the structure's list, and are given only where an element's atoms differ by 0.05 e or more.", "A Bader charge is not an oxidation state: in a salt it's usually smaller, and in an alloy it also counts how the atoms share the space.", "Our own script averages the atoms' charges, and gives any maximum of the density on a bond between two like atoms of a non-metal or metalloid to those atoms.", "Electrons between the atoms, as in an electride, count as an atom's unless the density has a maximum there.", "The values leave out spin–orbit coupling."], "caution": "The crystal's structure or ground state is in some doubt; see the notes after the results.", "values": {"mean_charges_e": {"Zr": 1.22, "Si": -1.69, "Sb": -0.99}, "charges_of_unlike_sites_e": {"Zr1": 1.05, "Zr2": 1.32}, "mean_basin_volumes_Å3": {"Zr": 15.7, "Si": 24.5, "Sb": 23.9}}, "structure": {"cell": {"a": 8.38, "c": 5.785}, "sites": [["Zr", "4d", "1/3", "2/3", 0], ["Zr", "6g", 0.2892, 0, 0.25], ["Si", "6g", 0.611, 0, 0.25], ["Sb", "2b", 0, 0, 0]], "relaxed_in": "r²SCAN", "starting_structure": "a guess, made by putting other elements into a known structure and scaling its cell"}, "ground_state": {"method": "r²SCAN", "program": "our DFT code", "energy_above_hull_meV_per_atom": 214, "magnetic_order": "none"}, "notes_on_the_results": {"notes": ["The remaining notes are on the crystal's structure and ground state.", "The crystal's relaxation moved far from the starting structure."]}, "run_times": {"this_property": ["Our DFT code, r²SCAN single point with Bader charges (18 atoms, 324 k-points): 41 s on 4 vCPUs (AMD EPYC)."]}}